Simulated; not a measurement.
{"property": "segregation of a dopant, solute or vacancy to a planar fault", "host": "TiN", "host_structure": "rock-salt", "fault": "top of the slip by 1/2[1 -1 0] on (1 1 0)", "guest": "Ru on a site of Ti", "series": ["Guests on sites of Ti at the top of the slip by 1/2[1 -1 0] on (1 1 0) in rock-salt TiN"], "definition": "A segregation energy is that of the cell with the guest at a site, less that with it at the reference, 11.4 Å from the fault's middle. A negative one means that the fault binds the guest. The crystal has slipped by 0.50 of the vector, where its energy is highest, so a negative one lowers the barrier to slip.", "method": "r²SCAN, with plane waves and PAW, in a fixed periodic cell of 120 sites, in which the faults lie 23 Å apart and the guest 7.3 Å from its images. The learned potential PET-MAD, which knows no charge, relaxed 15 starts, with the guest or its neighbours pushed off each site. r²SCAN relaxed every atom, from each ideal site, keeping each start's symmetry, with each atomic plane's centre held sideways. The plane waves faded out smoothly about a cutoff of 510 eV, with Gaussian smearing of 0.2 eV, and energies are taken to zero width. It was relaxed on 4×4×1 k-points, and its energy is on 10×10×2. The DFT code's search for lower electronic states ran on each final structure, on the coarser mesh, and included magnetic ones. PBEsol and RPBE repeated the main sites as single points on r²SCAN's structures, at 480 and 480 eV. The structures were scaled by 0.993 for PBEsol and 1.010 for RPBE, which brings the pure host to that functional's own volume. There is no spin–orbit coupling, and no vibration or temperature. Neighbours are listed out to 2.58 Å, or to 1.22 times the nearest one's distance if that is more.", "known_errors": "These segregation energies haven't been checked against measurements. Wider or longer cells, or denser k-meshes, moved the energies of ten substitutional solutes in nonmagnetic elemental metals by 0.005 eV (5%) on average, and at most by 0.02. Larger cells weren't tried in compounds. A search with three times the starts and no symmetry changed one of 13 cases drawn at random, none of them an interstitial, by over 0.01 eV. That was Ni in TiN, by 0.06, which can leave its site in several directions. A metal's expansion is an estimate, corrected by the finer mesh's stress and a guessed stiffness, and can differ by 0.05 Å from its relaxed structure's.", "doubts": ["Some of these results are doubtful; see the notes after them."], "segregation_energy_on_the_site_nearest_the_fault's_middle_eV": {"r2SCAN": -0.996, "PBEsol": -1.05, "RPBE": -1.015}, "agreement": "The methods agree on the sign. They span 0.054, or 5% of their mean size.", "sites": [{"height_ang": 1.0, "segregation_energy_eV": {"r2SCAN": -0.996, "PBEsol": -1.05, "RPBE": -1.015}, "r2SCAN": {"without_the_guest": {"neighbours_ang": "1 N at 1.997, 2 N at 2.047, 2 N at 2.116", "bader_charge_e": 1.76}, "neighbours_ang": "1 N at 2.066, 2 N at 2.149, 2 N at 2.167", "move_off_the_site_ang": 0.03, "bader_charge_e": 0.59, "segregation_on_the_coarser_mesh_eV": -0.98}}, {"height_ang": 2.41, "segregation_energy_eV": {"r2SCAN": -0.239, "PBEsol": -0.295, "RPBE": -0.267}, "r2SCAN": {"without_the_guest": {"neighbours_ang": "2 N at 2.065, 2 N at 2.116, 2 N at 2.128", "bader_charge_e": 1.86}, "neighbours_ang": "2 N at 2.113, 2 N at 2.136, 2 N at 2.168", "move_off_the_site_ang": 0.03, "bader_charge_e": 0.99, "segregation_on_the_coarser_mesh_eV": -0.233}}, {"height_ang": 3.91, "segregation_energy_eV": {"r2SCAN": 0.063}, "r2SCAN": {"without_the_guest": {"neighbours_ang": "2 N at 2.116, 4 N at 2.124", "bader_charge_e": 1.81}, "neighbours_ang": "2 N at 2.134, 2 N at 2.144, 2 N at 2.208", "move_off_the_site_ang": 0.0, "bader_charge_e": 0.95, "segregation_on_the_coarser_mesh_eV": 0.07}}, {"height_ang": 9.9, "segregation_energy_eV": {"r2SCAN": 0.038}, "r2SCAN": {"without_the_guest": {"neighbours_ang": "6 N at 2.116", "bader_charge_e": 1.83}, "neighbours_ang": "4 N at 2.147, 2 N at 2.153", "move_off_the_site_ang": 0.01, "bader_charge_e": 0.99, "segregation_on_the_coarser_mesh_eV": 0.048}}, {"height_ang": 11.39, "role": "the reference", "stands_at_eV": 0.0, "r2SCAN": {"without_the_guest": {"neighbours_ang": "6 N at 2.116", "bader_charge_e": 1.83}, "neighbours_ang": "6 N at 2.149", "move_off_the_site_ang": 0.0, "bader_charge_e": 0.99}}], "relaxation_volume_at_the_reference_from_the_cell's_pressure_r2SCAN_ang3": 0.7, "clean_fault_r2SCAN": {"energy_mJ_per_m2": 1446, "expansion_along_the_normal_ang": 0.37, "volume_for_each_site_ang3": 9.63}, "perfect_crystal_r2SCAN": {"space_group": "Fm-3m (225)", "unstrained_cell_to_which_the_indices_refer": {"a_ang": 4.232, "b_ang": 4.232, "c_ang": 4.232, "alpha": 90.0, "beta": 90.0, "gamma": 90.0}, "bulk_modulus_at_fixed_shape_and_sites_GPa": 296}, "structures_r2SCAN": {"about": "The atoms are those nearest the guest, in Å from it, with z along the fault's normal.", "cell_ang": [[5.985, -4.232, 0.0], [5.985, 4.232, 0.0], [0.0, -2.116, 22.804]], "at_a_height_of_1.0_ang": ["Ru 0.000 0.000 0.000", "N 0.000 -0.002 -2.066", "N -1.534 -0.002 1.506", "N 1.534 -0.002 1.506", "N 0.000 2.166 0.019", "N 0.000 -2.169 0.018", "Ti 0.000 2.040 -1.962", "Ti 0.000 -2.046 -1.962", "Ti 0.000 -0.003 2.913", "Ti 2.916 -0.003 0.036", "Ti -2.916 -0.003 0.036", "Ti -1.501 2.088 1.444", "Ti 1.501 2.088 1.444", "Ti -1.500 -2.092 1.441", "Ti 1.500 -2.092 1.441", "N 2.985 -0.002 -1.976", "N -2.985 -0.002 -1.976", "N 0.000 2.112 2.949", "N 0.000 -2.116 2.950", "N 2.992 2.114 0.011", "N -2.992 2.114 0.011", "Ti -1.517 -0.002 -3.424", "Ti 1.517 -0.002 -3.424"], "at_the_reference": ["Ru 0.000 0.000 0.000", "N 0.000 -2.146 0.000", "N 0.000 2.146 0.000", "N 1.521 0.000 -1.519", "N -1.521 0.000 1.519", "N 1.521 0.000 1.519", "N -1.521 0.000 -1.519", "Ti 2.997 0.000 0.000", "Ti -2.997 0.000 0.000", "Ti 0.000 0.000 -3.000", "Ti 0.000 0.000 3.000", "Ti 1.509 -2.119 1.498", "Ti 1.509 -2.119 -1.499", "Ti -1.509 2.119 1.499", "Ti -1.509 2.119 -1.498", "Ti 1.509 2.119 1.499", "Ti 1.509 2.119 -1.498", "Ti -1.509 -2.119 1.498", "Ti -1.509 -2.119 -1.499", "N 0.000 -2.113 2.986", "N 0.000 -2.113 -2.987", "N 0.000 2.113 2.987", "N 0.000 2.113 -2.986", "N -2.993 2.116 0.000", "N 2.993 2.116 0.000"]}, "notes_on_the_results": {"doubts": ["The two farthest sites differ by 0.038 eV, or 4% of the largest energy near the fault, so the reference is that uncertain."]}, "run_times": ["r²SCAN relaxation of the perfect crystal, in the DFT code (2 atoms): 21 s on 8 vCPUs (AMD EPYC).", "r²SCAN single points of the perfect crystal, in the DFT code (30 atoms): 442 s on 8 vCPUs (AMD EPYC).", "r²SCAN relaxations and single points along a slip, in the DFT code, 6 runs (30 atoms): 153 to 212 s each on 16 vCPUs (AMD EPYC).", "a search of a guest's sites and forms on the learned potential PET-MAD (120 atoms): 31 s on 16 vCPUs (Intel Xeon).", "r²SCAN runs of the wide cell without a guest, in the DFT code, 2 runs (120 atoms): 88 to 891 s each on 16 vCPUs (AMD EPYC).", "r²SCAN relaxation and single point of a guest at one site, in the DFT code, 5 runs (120 atoms): 576 to 3,548 s each on 16 vCPUs (AMD EPYC, Intel Xeon).", "PBEsol search for the perfect crystal's volume, in the DFT code (2 atoms): 8 s on 8 vCPUs (AMD EPYC).", "PBEsol single points on r²SCAN's structures, in the DFT code, 3 runs (120 atoms): 368 to 684 s each on 16 vCPUs (AMD EPYC 9755, AMD EPYC 9R45).", "RPBE search for the perfect crystal's volume, in the DFT code (2 atoms): 6 s on 8 vCPUs (AMD EPYC).", "RPBE single points on r²SCAN's structures, in the DFT code, 3 runs (120 atoms): 520 to 778 s each on 16 vCPUs (AMD EPYC 9755, Intel Xeon 6975P-C)."]}